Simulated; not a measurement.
{"material": "I4/mmm Hf₃Te₂(001) on P4/nmm BaHBr(001)", "family": "metals on semiconductors and insulators", "design": {"substrate": "BaHBr", "film": "Hf3Te2", "fit": 1}, "method": "One abrupt interface between two stoichiometric slabs in vacuum, at 0 K, with the film strained to the substrate. Indices are on the axes of each space group's standard setting. Each crystal was relaxed beforehand in r²SCAN+rVV10 in VASP. The learned potential PET-MAD ranked its faces and endings, and with D3 chose the arrangement, and but for magnetic metals and some other magnets set the film's thinning and inner displacements and each slab's far face, which DFT holds as they are. r²SCAN+rVV10 in our DFT code (PAW, 480 eV, dipole correction) relaxed up to 6 Å on each side of the interface, and the same atoms of each slab alone, for up to three pairs of endings. The values are those of the pair with the highest work of separation less the cost of its two cuts, which is the potential's less what the bare slabs gain in DFT. Band edges are those of the unstrained bulk crystals in HSE06, plus any spin–orbit shift from r²SCAN in VASP, lined up by the atoms' potentials in each slab's middle, and followed to the interface along any field there.", "check_against_measurements": {"summary": "The barriers were compared with published measurements on 249 pairs, whatever face was measured and with a pair's two barriers related by its measured gap, and were 0.45 eV off for electrons and 0.53 for holes (root mean square), with the largest misses on wide gaps. Their differences between two substrates under one metal beat predicting none, though for electrons only narrowly without the gaps of over 5 eV, but those between two metals on one substrate didn't: they were 0.44 eV off against 0.38, though 70% of those measured at 0.2 eV or more had the right sign. The works were compared with those of 62 pairs, mostly from liquid drops on ceramics or glass and then raised by 28% (the median by which the solid metals' calculated surface energies exceed their liquids' measured surface tensions), and were 0.76 J/m² too high on average, most of all on nitrides, SiC and diamond, and their differences were worse than predicting none (1.04 against 0.54 J/m²). The dipole is unchecked. Where two metals' barriers were calculated to differ by 0.65 eV or more, the measured difference was typically a third of that, so a ranking of metals is the calculation's, and may not hold in real contacts. The 25 electron barriers that were calculated at 0.6 eV or less, with 1.5 eV or more for holes, were 0.5 eV too low on average. About a fifth of the library was added after this comparison: most of its magnets, ordered alloys and semimetals, every crystal of over 24 atoms, and those with Pr, Nd or a noble gas. Eleven electron barriers with those metals, seven of them Cr's, were then 0.77 eV off, or 0.43 without Cr on BN, which was 2.2 eV too low. Three more were stopped unfinished.", "properties": {"electron barrier": {"bar": "missed, with an error in a change of substrate of 0.63 eV, against a bar of 0.40 and 1.31 for predicting no change", "least_change_taken_as_resolved": "0.65 eV"}, "hole barrier": {"bar": "missed, with an error in a change of substrate of 0.80 eV, against a bar of 0.40 and 1.71 for predicting no change", "least_change_taken_as_resolved": "0.8 eV"}}, "failed": {"a barrier's change between two metals on one substrate": "an error of 0.44 eV, against a bar of 0.40 and 0.38 for predicting no change", "work of separation": "an error in a change of 1.04 J/m², against a bar of 0.45 and 0.54 for predicting no change"}}, "warnings": ["Nothing tests how far the two crystals would react in time, or whether this interface could be grown. Other faces, endings or oxygen contents can give very different values."], "caution": "Some of these results are doubtful; see the notes after them.", "substrate": {"formula": "BaHBr", "space_group": "P4/nmm", "lattice_lengths_A": [4.518, 4.518, 7.338], "face": "(001)", "cells_in_the_ending": 1, "outer_planes_before_relaxing": "Br, Ba at 1.1 Å, H₂ at 2.5 Å", "on_the_relaxed_bare_face": "each element's outermost atom lies at a depth of 0.0 Å for Br, 1.2 Å for Ba and 2.6 Å for H", "hse06_gap_eV": 4.08, "r2scan_rvv10_gap_without_spin_orbit_coupling_eV": 3.44, "spin_orbit_coupling_included": true, "bare_ionisation_energy_eV": 6.38, "bare_electron_affinity_eV": 2.3}, "film": {"formula": "Hf3Te2", "space_group": "I4/mmm", "lattice_lengths_A": [3.68, 3.68, 18.276], "face": "(001)", "cells_in_the_ending": 1, "outer_planes_before_relaxing": "Te, Hf at 1.3 Å", "on_the_relaxed_bare_face": "each element's outermost atom lies at a depth of 0.0 Å for Te and 1.4 Å for Hf", "note": "The lattice lengths are the unstrained crystal's, and the bare levels the strained film's.", "bare_work_function_eV": 4.04}, "fit": "8 cells of Hf₃Te₂(001) on 5 of BaHBr(001), with [110] along [120], in 102.1 Å² and 170 atoms; the film is strained by −2.9% and −2.9% in the plane and +2.0% along its normal", "values": {"electron_barrier_eV": 2.04, "hole_barrier_eV": 2.04, "work_of_separation_J_per_m2": 0.24, "shortest_distance_across_A": 3.5, "interface_dipole_eV": -0.31}, "standard_errors": {}, "definitions": {"electron_barrier_eV": "The substrate's conduction edge less the Fermi level.", "hole_barrier_eV": "The Fermi level less the substrate's valence edge.", "work_of_separation_J_per_m2": "The energy to part the interface into two relaxed slabs, with the film still strained.", "shortest_distance_across_A": "The shortest distance between an atom of the substrate and one of the film.", "interface_dipole_eV": "How far joining raises the film's levels against the substrate's, from where a common vacuum level puts them."}, "search": ["the learned potential PET-MAD, with D3's dispersion, relaxed 32 placings, and has a work of separation of 0.23 J/m² for this one", "BaHBr ends, before relaxing and in one cell of its face, in Br, Ba at 1.1 Å, H₂ at 2.5 Å", "Hf₃Te₂ ends, before relaxing and in one cell of its face, in Te, Hf at 1.3 Å"], "other_endings": [], "bonding": "shortest distance across 3.50 Å (Te–Br, the film's atom first); contacts within 1.17 times their covalent radii and 0.7 Å of both atoms' shortest: none", "structure": {"cell_A": [[4.518, 9.036, 0.0], [-9.036, 4.518, 0.0], [0.0, 0.0, 51.84]], "symbols": "Br Ba H H Ba Br Br Ba H H Ba Br Br Ba H H Ba Br Br Ba H H Ba Br Br Ba H H Ba Br Br Ba H H Ba Br Br Ba H H Ba Br Br Ba H H Ba Br Br Ba H H Ba Br Br Ba H H Ba Br Br Ba H H Ba Br Br Ba H H Ba Br Br Ba H H Ba Br Br Ba H H Ba Br Br Ba H H Ba Br Te Hf Hf Hf Te Te Hf Hf Hf Te Te Hf Hf Hf Te Te Hf Hf Hf Te Te Hf Hf Hf Te Te Hf Hf Hf Te Te Hf Hf Hf Te Te Hf Hf Hf Te Te Hf Hf Hf Te Te Hf Hf Hf Te Te Hf Hf Hf Te Te Hf Hf Hf Te Te Hf Hf Hf Te Te Hf Hf Hf Te Te Hf Hf Hf Te Te Hf Hf Hf Te", "substrate_atoms": 90, "positions_from_the_learned_potential_A": [[-2.26, 4.52, 6.72], [-4.52, 6.78, 7.9], [-4.52, 4.52, 9.31], [-2.26, 6.78, 9.31], [-2.26, 4.52, 10.73], [-4.52, 6.78, 11.81], [-2.26, 4.52, 14.1], [-4.52, 6.78, 15.2], [-4.52, 4.52, 16.63], [-2.26, 6.78, 16.63], [-2.26, 4.52, 18.05], [-4.52, 6.78, 19.15], [-2.26, 4.52, 21.44], [-4.52, 6.78, 22.54], [-4.52, 4.53, 23.93], [-2.26, 6.78, 23.93], [-2.25, 4.52, 25.33], [-4.49, 6.8, 26.35], [-2.26, 9.04, 6.72], [-4.52, 11.3, 7.9], [-4.52, 9.04, 9.31], [-2.26, 11.29, 9.31], [-2.26, 9.04, 10.73], [-4.52, 11.29, 11.81], [-2.26, 9.04, 14.1], [-4.52, 11.29, 15.2], [-4.52, 9.04, 16.63], [-2.26, 11.29, 16.63], [-2.26, 9.04, 18.05], [-4.52, 11.29, 19.15], [-2.26, 9.04, 21.44], [-4.52, 11.29, 22.54], [-4.52, 9.04, 23.93], [-2.28, 11.29, 23.93], [-2.27, 9.04, 25.35], [-4.55, 11.3, 26.36], [-6.78, 4.52, 6.72], [0.0, 2.26, 7.9], [-4.52, 13.55, 9.31], [-6.78, 6.78, 9.31], [-6.78, 4.52, 10.73], [-0.0, 2.26, 11.81], [-6.78, 4.52, 14.1], [-0.0, 2.26, 15.2], [0.0, 0.0, 16.63], [-6.78, 6.78, 16.63], [-6.78, 4.52, 18.05], [-0.0, 2.26, 19.15], [-6.78, 4.52, 21.44], [0.0, 2.26, 22.54], [-4.52, 13.55, 23.93], [-6.77, 6.77, 23.93], [-6.78, 4.53, 25.35], [0.03, 2.24, 26.33], [2.26, 4.52, 6.72], [0.0, 6.78, 7.9], [0.0, 4.52, 9.31], [2.25, 6.78, 9.31], [2.25, 4.52, 10.73], [-0.0, 6.78, 11.81], [2.26, 4.52, 14.1], [-0.0, 6.78, 15.2], [-0.0, 4.52, 16.63], [2.26, 6.78, 16.63], [2.26, 4.52, 18.05], [-0.0, 6.78, 19.15], [2.26, 4.52, 21.44], [-0.0, 6.78, 22.54], [0.0, 4.51, 23.93], [2.26, 6.77, 23.93], [-6.77, 9.03, 25.35], [-0.01, 6.75, 26.33], [2.26, 9.04, 6.72], [-4.52, 2.26, 7.9], [0.0, 9.04, 9.31], [-2.26, 2.26, 9.31], [2.25, 9.04, 10.73], [0.0, 11.29, 11.81], [2.26, 9.04, 14.1], [0.0, 11.29, 15.2], [-0.0, 9.04, 16.63], [-2.26, 2.26, 16.63], [2.26, 9.04, 18.05], [0.0, 11.29, 19.15], [2.26, 9.04, 21.44], [-0.0, 11.3, 22.55], [-0.0, 9.02, 23.93], [-2.25, 2.25, 23.93], [2.26, 9.02, 25.34], [-4.52, 2.26, 26.25], [-0.98, 8.92, 45.12], [-3.24, 10.05, 43.76], [-0.99, 8.92, 42.05], [-3.25, 10.05, 40.31], [-0.99, 8.92, 38.96], [-3.25, 10.05, 35.84], [-0.99, 8.92, 34.49], [-3.25, 10.04, 32.75], [-0.98, 8.91, 31.05], [1.28, 7.81, 29.67], [-3.24, 4.4, 45.12], [-5.5, 5.53, 43.76], [-3.24, 4.4, 42.05], [-5.5, 5.53, 40.31], [-3.25, 4.4, 38.96], [-5.51, 5.53, 35.84], [-3.25, 4.4, 34.49], [-5.52, 5.54, 32.76], [-3.25, 4.41, 31.05], [-1.0, 3.29, 29.69], [0.14, 5.53, 45.12], [-2.11, 6.66, 43.76], [0.14, 5.53, 42.05], [-2.12, 6.66, 40.31], [0.14, 5.53, 38.96], [-2.12, 6.66, 35.84], [0.14, 5.53, 34.49], [-2.11, 6.66, 32.75], [0.15, 5.54, 31.02], [-6.64, 8.92, 29.61], [-5.5, 11.18, 45.12], [1.27, 7.79, 43.76], [-5.5, 11.18, 42.05], [1.27, 7.79, 40.31], [-5.51, 11.18, 38.96], [1.27, 7.79, 35.84], [-5.5, 11.18, 34.49], [1.28, 7.79, 32.76], [-5.5, 11.18, 31.01], [-3.23, 10.04, 29.66], [2.4, 10.05, 45.12], [0.14, 11.18, 43.76], [2.4, 10.05, 42.05], [0.14, 11.18, 40.31], [2.4, 10.05, 38.96], [0.14, 11.18, 35.84], [2.4, 10.05, 34.49], [0.15, 11.18, 32.78], [2.41, 10.06, 31.05], [-4.37, 13.45, 29.66], [-7.76, 6.66, 45.12], [-0.99, 3.27, 43.76], [-7.76, 6.66, 42.05], [-0.99, 3.27, 40.31], [-7.76, 6.66, 38.96], [-0.99, 3.27, 35.84], [-7.76, 6.66, 34.49], [-0.99, 3.29, 32.76], [-7.77, 6.67, 31.03], [-5.51, 5.52, 29.68], [-4.37, 7.79, 45.12], [-6.63, 8.92, 43.76], [-4.37, 7.79, 42.05], [-6.63, 8.92, 40.31], [-4.38, 7.79, 38.96], [-6.64, 8.92, 35.84], [-4.37, 7.79, 34.49], [-6.63, 8.92, 32.74], [-4.38, 7.79, 31.02], [-2.12, 6.66, 29.66], [-2.11, 12.31, 45.12], [-4.37, 13.44, 43.76], [-2.11, 12.31, 42.05], [-4.38, 13.44, 40.31], [-2.12, 12.31, 38.96], [-4.38, 13.44, 35.84], [-2.12, 12.31, 34.49], [-4.37, 13.44, 32.75], [-2.12, 12.3, 31.04], [0.15, 11.18, 29.75]], "relaxed_positions_A": [[-2.26, 4.52, 6.72], [-4.52, 6.78, 7.9], [-4.52, 4.52, 9.31], [-2.26, 6.78, 9.31], [-2.26, 4.52, 10.73], [-4.52, 6.78, 11.81], [-2.26, 4.52, 14.1], [-4.52, 6.78, 15.2], [-4.52, 4.52, 16.63], [-2.26, 6.78, 16.63], [-2.26, 4.52, 18.05], [-4.52, 6.78, 19.15], [-2.26, 4.52, 21.44], [-4.52, 6.78, 22.52], [-4.52, 4.53, 23.92], [-2.26, 6.78, 23.92], [-2.25, 4.52, 25.32], [-4.5, 6.81, 26.4], [-2.26, 9.04, 6.72], [-4.52, 11.3, 7.9], [-4.52, 9.04, 9.31], [-2.26, 11.29, 9.31], [-2.26, 9.04, 10.73], [-4.52, 11.29, 11.81], [-2.26, 9.04, 14.1], [-4.52, 11.29, 15.2], [-4.52, 9.04, 16.63], [-2.26, 11.29, 16.63], [-2.26, 9.04, 18.05], [-4.52, 11.29, 19.15], [-2.26, 9.04, 21.44], [-4.52, 11.29, 22.52], [-4.52, 9.04, 23.92], [-2.28, 11.3, 23.92], [-2.27, 9.04, 25.32], [-4.55, 11.31, 26.4], [-6.78, 4.52, 6.72], [0.0, 2.26, 7.9], [-4.52, 13.55, 9.31], [-6.78, 6.78, 9.31], [-6.78, 4.52, 10.73], [0.0, 2.26, 11.81], [-6.78, 4.52, 14.1], [0.0, 2.26, 15.2], [0.0, 0.0, 16.63], [-6.78, 6.78, 16.63], [-6.78, 4.52, 18.05], [0.0, 2.26, 19.15], [-6.78, 4.52, 21.44], [0.0, 2.26, 22.52], [-4.52, 13.55, 23.92], [-6.77, 6.78, 23.92], [-6.78, 4.53, 25.32], [0.02, 2.23, 26.38], [2.26, 4.52, 6.72], [0.0, 6.78, 7.9], [0.0, 4.52, 9.31], [2.25, 6.78, 9.31], [2.25, 4.52, 10.73], [0.0, 6.78, 11.81], [2.26, 4.52, 14.1], [0.0, 6.78, 15.2], [0.0, 4.52, 16.63], [2.26, 6.78, 16.63], [2.26, 4.52, 18.05], [0.0, 6.78, 19.15], [2.26, 4.52, 21.44], [-0.0, 6.77, 22.52], [0.0, 4.51, 23.92], [2.26, 6.77, 23.92], [-6.77, 9.03, 25.34], [-0.01, 6.75, 26.38], [2.26, 9.04, 6.72], [-4.52, 2.26, 7.9], [0.0, 9.04, 9.31], [-2.26, 2.26, 9.31], [2.25, 9.04, 10.73], [0.0, 11.29, 11.81], [2.26, 9.04, 14.1], [0.0, 11.29, 15.2], [0.0, 9.04, 16.63], [-2.26, 2.26, 16.63], [2.26, 9.04, 18.05], [0.0, 11.29, 19.15], [2.26, 9.04, 21.44], [-0.0, 11.29, 22.54], [-0.0, 9.02, 23.92], [-2.25, 2.26, 23.92], [2.26, 9.02, 25.32], [-4.52, 2.27, 26.29], [-0.99, 8.92, 45.22], [-3.24, 10.05, 43.86], [-0.99, 8.92, 42.15], [-3.25, 10.05, 40.41], [-0.99, 8.92, 39.06], [-3.25, 10.05, 35.95], [-0.99, 8.92, 34.59], [-3.25, 10.04, 32.83], [-0.98, 8.91, 31.1], [1.28, 7.81, 29.72], [-3.24, 4.4, 45.22], [-5.5, 5.53, 43.86], [-3.24, 4.4, 42.15], [-5.51, 5.53, 40.41], [-3.25, 4.4, 39.06], [-5.51, 5.53, 35.95], [-3.25, 4.4, 34.59], [-5.52, 5.54, 32.83], [-3.25, 4.41, 31.11], [-1.0, 3.28, 29.73], [0.14, 5.53, 45.22], [-2.12, 6.66, 43.86], [0.14, 5.53, 42.15], [-2.12, 6.66, 40.41], [0.14, 5.53, 39.06], [-2.12, 6.66, 35.95], [0.14, 5.53, 34.59], [-2.12, 6.66, 32.83], [0.15, 5.54, 31.08], [-6.64, 8.92, 29.66], [-5.5, 11.18, 45.22], [1.27, 7.79, 43.86], [-5.5, 11.18, 42.15], [1.27, 7.79, 40.41], [-5.51, 11.18, 39.06], [1.27, 7.79, 35.95], [-5.51, 11.18, 34.59], [1.29, 7.79, 32.83], [-5.5, 11.18, 31.07], [-3.23, 10.05, 29.71], [2.4, 10.05, 45.22], [0.14, 11.18, 43.86], [2.4, 10.05, 42.15], [0.14, 11.18, 40.41], [2.4, 10.05, 39.06], [0.14, 11.18, 35.95], [2.4, 10.05, 34.59], [0.14, 11.18, 32.85], [2.41, 10.06, 31.1], [-4.37, 13.44, 29.71], [-7.76, 6.66, 45.22], [-0.99, 3.27, 43.86], [-7.76, 6.66, 42.15], [-0.99, 3.27, 40.41], [-7.77, 6.66, 39.06], [-0.99, 3.27, 35.95], [-7.76, 6.66, 34.59], [-0.98, 3.29, 32.83], [-7.77, 6.67, 31.08], [-5.51, 5.52, 29.72], [-4.37, 7.79, 45.22], [-6.63, 8.92, 43.86], [-4.37, 7.79, 42.15], [-6.63, 8.92, 40.41], [-4.38, 7.79, 39.06], [-6.64, 8.92, 35.95], [-4.38, 7.79, 34.59], [-6.63, 8.93, 32.82], [-4.38, 7.79, 31.07], [-2.12, 6.66, 29.71], [-2.12, 12.31, 45.22], [-4.37, 13.44, 43.86], [-2.12, 12.31, 42.15], [-4.38, 13.44, 40.41], [-2.12, 12.31, 39.06], [-4.38, 13.44, 35.95], [-2.12, 12.31, 34.59], [-4.37, 13.44, 32.83], [-2.13, 12.3, 31.1], [0.14, 11.18, 29.79]], "largest_force_eV_per_A": 0.044}, "notes_on_the_results": {"known_limit": "Against measurements of liquid metals on crystals with a gap, this method's works of separation did worse than predicting no change. They are those of ideal, clean faces, and can be many times the measured ones, above all on diamond, SiC and nitrides. "}, "run_times": ["structure search with the learned potential PET-MAD and D3 (170 atoms): 120 s on 16 vCPUs (AMD EPYC).", "r²SCAN+rVV10 potentials and edges of a bulk crystal in our DFT code (6 atoms): 4 s on 16 vCPUs (AMD EPYC).", "HSE06 band edges of a bulk crystal in our DFT code (6 atoms): 5 s on 16 vCPUs (AMD EPYC).", "r²SCAN+rVV10 relaxation of a slab in our DFT code, 3 runs (80 to 170 atoms): 48 to 728 s each on 16 vCPUs (Intel Xeon).", "r²SCAN+rVV10 single point of a slab in our DFT code (170 atoms): 524 s on 60 vCPUs (Intel Xeon).", "r²SCAN+rVV10 single point of a slab in our DFT code, 2 runs (80 to 90 atoms): 154 to 375 s each on 16 vCPUs (Intel Xeon)."]}